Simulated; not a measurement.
{"formula": "Sr2AuAl7", "space_group": "P4mm", "property": "Bader charges", "method": {"name": "r²SCAN, with Bader's analysis of the density", "program": "our DFT code", "known_error": "In our tests on over 100 crystals, our DFT code's and VASP's mean charges of an element differed by 0.01 e in the median, and by about 0.3 e at most, in perchlorates, where our DFT code's match a calculation with all the electrons."}, "notes": ["Sites are numbered by element in the order of the structure's list, and are given only where an element's atoms differ by 0.05 e or more.", "A Bader charge is not an oxidation state: in a salt it's usually smaller, and in an alloy it also counts how the atoms share the space.", "Our own script averages the atoms' charges, and gives any maximum of the density on a bond between two like atoms of a non-metal or metalloid to those atoms.", "Electrons between the atoms, as in an electride, count as an atom's unless the density has a maximum there.", "The values leave out spin–orbit coupling."], "caution": "The crystal's structure or ground state is in some doubt; see the notes after the results.", "structure": {"cell": {"a": 4.343, "c": 11.492}, "sites": [["Sr", "1a", 0, 0, 0], ["Sr", "1b", 0.5, 0.5, 0.4958], ["Au", "1a", 0, 0, 0.378], ["Al", "1a", 0, 0, 0.6019], ["Al", "1b", 0.5, 0.5, 0.1115], ["Al", "1b", 0.5, 0.5, 0.8815], ["Al", "2c", 0.5, 0, 0.2505], ["Al", "2c", 0.5, 0, 0.7439]], "relaxed_in": "r²SCAN", "starting_structure": "a guess, made by putting other elements into another crystal's structure, and relaxing or resizing it with learned potentials"}, "values": {"mean_charges_e": {"Sr": 1.34, "Au": -2.82, "Al": 0.02}, "charges_of_unlike_sites_e": {"Sr1": 1.31, "Sr2": 1.37, "Al1": 0.15, "Al2": -0.77, "Al3": -0.75, "Al4": 0.88, "Al5": -0.13}, "mean_basin_volumes_Å3": {"Sr": 19.1, "Au": 37.0, "Al": 20.2}}, "ground_state": {"method": "r²SCAN", "program": "our DFT code", "energy_above_hull_meV_per_atom": 0, "magnetic_order": "none"}, "notes_on_the_results": {"notes": ["The remaining notes are on the crystal's structure and ground state.", "Learned potentials relaxed some other structures of this formula and put them higher, and DFT didn't calculate them, so one may still be lower."]}, "run_times": {"this_property": ["Our DFT code, r²SCAN single point with Bader charges (10 atoms, 384 k-points): 24 s on 4 vCPUs (AMD EPYC)."]}}